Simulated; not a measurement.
{"formula": "Mg3(OH)2F4", "space_group": "Pnnm", "property": "effective masses", "method": {"name": "r²SCAN without spin–orbit coupling or phonons, as the bare bands' conductivity masses, averaged over each edge's carriers at 300 K", "program": "The DFT code and BoltzTraP2 26.3.1", "known_error": "We have no test on bands as narrow as its holes', whose masses depend strongly on the functional, and whose real carriers often hop as small polarons, while in our tests the electrons' masses of 12 semiconductors were 8% off HSE06's."}, "notes": ["A carrier's mass is the harmonic mean over directions.", "The distance to the next band is the least at one k-point, among the states within 0.1 eV of the edge.", "Values are capped at 50 mₑ. A heavier mass is only rough, and the interpolation's noise can make it far too light.", "The remaining notes are on the crystal's structure and ground state.", "The gap in r²SCAN is typically 20 to 30% too narrow, by our tests."], "values": {"electron_mass_mₑ": 0.51, "electron_masses_by_direction_mₑ": {"along b": 0.5, "along a": 0.51, "along c": 0.51}, "electron_density_of_states_mass_mₑ": 0.5, "effective_density_of_conduction_states_at_300_K_per_cm3": 8.9e+18, "conduction_bottom_at": "Γ", "distance_to_the_next_conduction_band_eV": 2.01, "hole_mass_mₑ": 7.2, "hole_masses_by_direction_mₑ": {"along b": 3.7, "along a": 7.9, "along c": "over 50"}, "hole_density_of_states_mass_mₑ": 11, "effective_density_of_valence_states_at_300_K_per_cm3": 9.6e+20, "valence_top_at": "Γ", "distance_to_the_next_valence_band_eV": 0.0}, "structure": {"cell": {"a": 4.59, "b": 5.222, "c": 8.684}, "sites": [["Mg", "2a", 0, 0, 0], ["Mg", "4f", 0, 0.5, 0.181], ["O", "4g", 0.2158, 0.3326, 0], ["H", "4g", 0.4238, 0.3116, 0], ["F", "8h", 0.2426, 0.8312, 0.1653]], "relaxed_in": "r²SCAN", "starting_structure": "a guess, made by putting other elements into another crystal's structure, and relaxing or resizing it with learned potentials"}, "ground_state": {"method": "r²SCAN", "program": "dft", "energy_above_hull_meV_per_atom": 0, "magnetic_order": "none"}, "notes_on_the_results": {"notes": ["Holes, whose edge lies at Γ: 3.69 mₑ along b, 7.92 along a and 56 along c, with a harmonic mean of 7.23. Their density-of-states mass, with all bands and valleys, is 11.3 mₑ. At the edge's own wavevector, the next band lies 0.02 eV lower. Among the states within 0.1 eV of the edge, that vertical distance falls to zero."]}, "run_times": {"this_property": ["r²SCAN single point with band energies, 5 runs (22 atoms, 48 k-points): from 6 s (bands at 56 k-points) to 14 s (bands at 320 k-points) on 16 vCPUs (AMD EPYC), summing to 47 s.", "r²SCAN single point with band energies (22 atoms, 48 k-points, bands at 1 k-point): 8 s on 4 vCPUs (Intel Xeon).", "BoltzTraP2, band interpolation and Boltzmann transport (22 atoms, 9 bands, 356 irreducible k-points): 6 s on 4 vCPUs (Intel Xeon).", "Together these used 13 vCPU-minutes."]}}